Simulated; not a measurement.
{"property": "local vibrational modes of a defect", "host": "rock-salt MgO", "formula": "MgO", "defect": "B on a site of Mg paired with Ga on a site of Mg", "symbol": "B_Mg–Ga_Mg", "charge": "0", "space_group_of_the_host": "Fm-3m", "series": ["Local modes of B on a site of Mg paired with another defect, in rock-salt MgO", "Local modes of B_Mg–Ga_Mg in rock-salt MgO, by charge", "Local modes of B_Mg–Ga_Mg(0) across hosts"], "method": "Every value is calculated by DFT, and not measured, in the plane-wave PAW program VASP 6.6.1, and is in the meta-GGA r²SCAN unless it's under another method's name. The cell has 78 sites, on the lattice of r²SCAN in our DFT code, with one mean-value k-point, a cutoff of 500 eV and the PAW files B_GW, Ga_d_GW, Mg and O_GW_new. Each run began with a rough one in PBEsol. The form and spin that it starts from were the lowest at this charge in HSE06, in a search of many sites, shapes and spins in our DFT code, on an earlier build, in which this charge is stable for some Fermi levels. That leaves out states whose carrier spreads into the host's bands. Such a search misses a lower form in about 4% of cases. r²SCAN relaxed that start, and moved the light atom (B#1) by ±0.02 Å along three axes. The other force constants began as the perfect supercell's in r²SCAN, with guessed springs for new bonds. Those that a local mode needs were then calculated, by further moves along it, until at least 95% of it lay along calculated moves. That analysis is by our own code. To compare methods, the screened hybrid HSE06 and the GGAs PBEsol and RPBE were each set to relax the defect in that cell, and to move it there along the highest of those modes, up to three (only the highest of a degenerate set), allowing for a small change in their shape. All keep that one lattice. Each method's own would change its values. There is no dispersion term, spin–orbit coupling, temperature or zero-point expansion of the lattice.", "lab_check": "For modes of heavier atoms, r²SCAN passed a check against 45 measured lines in semiconductors, with none in an oxide. It found no mode for one. Its harmonic values of the rest were 2.0% off on average and 9% at worst, and its changes between defects in one host were 8% off, with the right sign in 269 of the 270 that were over 3%. HSE06 was about 2% off, and PBEsol and RPBE 3 to 4% too low. Over both H and heavier atoms, 45 isotope shifts were 4.6% off. Most of the measured lines were read in abstracts, reviews and tables, and no mode in a gap of the host's bands was among them.", "known_error": "In 95 defects in oxides, nitrides and other crystals with wide gaps, a cell of about twice this size changed local modes by 0.5% on average and 2.6% at most, but for one that relaxed otherwise. A 2×2×2 k-mesh changed those of about 120 defects by 0.2% on average and 3% at most. Harder PAW files at 950 eV changed 115 defects' modes by 0.5% on average and 7% at most. Moving every atom changed three defects' by at most 0.2%. A mode near a band's edge can count as local in one cell and not in another, and one can be missed if it's weakly localised, above all in a gap, or if it lies mostly on a displaced neighbour. Under 1,000 cm⁻¹ HSE06's values, which come from its forces, are now and then rough. ", "definitions": "A local mode here lies outside the perfect crystal's phonon bands (over 1% above their top, or in a gap and 2.5% clear of them), and has at least 30% of its kinetic energy on the light atoms and their neighbours. The defect's other atoms may have modes of their own, which are given apart, and only where they were calculated and lie over 2% above the bands. The point group is that of the atoms within about 3 Å of the defect, to 0.05 Å. Modes that it makes degenerate are given as one, at their mean, since the cell's shape and its k-points can split them, and can lower the point group too. Wavenumbers are harmonic unless they're called anharmonic, and are for each element's commonest isotope. Whether a mode shows in infrared absorption or Raman scattering isn't calculated. A light atom's force constants and own wavenumbers are with every other atom held, along its three principal axes, and aren't lines of a spectrum. Its quartiles are those of the wavenumbers among which its kinetic energy along that axis is shared once all atoms move. Inside the host's bands these are rough, since they rest mostly on the perfect crystal's force constants, and are no sharp lines. A small v is a vacancy.", "structure_in_r²SCAN": {"shape": "One B lies between the sites, with 2 O at 1.38 Å and 1 Ga at 1.91 Å. One Ga lies 0.46 Å from a 6-fold site of Mg, with 4 O at 1.87 to 2.39 Å and 1 B at 1.91 Å. A 6-fold site of Mg is empty, 1.51 Å from the B and 3.42 Å from the Ga. Those two atoms are 1.91 Å apart.", "point_group": "Cs", "atoms_Å": {"B#1": "0.000 0.000 0.000", "O#2": "-1.226 0.016 0.636", "O#3": "0.642 0.008 -1.224", "Ga#4": "1.345 -0.136 1.352", "O#5": "1.071 -0.036 3.197"}, "largest_force_left_eV/Å": 0.008}, "electrons_in_r²SCAN": {"net_spin_μB": 0, "least_gap_within_one_spin_at_the_k_point_eV": 4.04, "energies_of_other_net_spins_above_it_unrelaxed_eV": {"2 μB": 3.2}}, "top_of_the_host's_phonon_bands_in_r²SCAN": "703 cm⁻¹, from the force constants of a perfect cell of 160 sites. Those lack the long-range field of the longest longitudinal optical waves, which may lie higher, or in a gap. Without that field a gap among the optical bands can also close, and a mode in it then isn't listed.", "local_modes": [{"r²SCAN_wavenumber_cm⁻¹": 1249, "degeneracy": 1, "lies": "78% above the host's phonon bands", "motion": "B#1 moves to and fro between O#2 and O#3, lengthening one distance as it shortens the other: an asymmetric stretch.", "shares_of_its_kinetic_energy": {"B#1": 0.67, "O#2": 0.16, "O#3": 0.16}, "moves_for_a_longest_of_1": {"B#1": "0.71 0.00 -0.70", "O#2": "-0.39 0.01 0.13", "O#3": "-0.13 -0.01 0.38"}, "changes_of_bonds_with_those_moves": {"B#1–O#2": 1.36, "B#1–O#3": -1.35}, "direction_of_B#1's_move": "0° from a ⟨110⟩ direction", "isotopes_in_r²SCAN": [{"change": "¹⁰B in place of ¹¹B at B#1", "wavenumber_cm⁻¹": 1290, "shift_cm⁻¹": 40.8}], "by_method_cm⁻¹": {"r²SCAN": 1249, "HSE06": 1281, "PBEsol": 1260, "RPBE": 1247}, "methods'_range_as_%_of_their_mean": 2.7}, {"r²SCAN_wavenumber_cm⁻¹": 1078, "degeneracy": 1, "lies": "53% above the host's phonon bands", "shares_of_its_kinetic_energy": {"B#1": 0.54, "O#3": 0.2, "O#2": 0.2}, "moves_for_a_longest_of_1": {"B#1": "-0.70 0.08 -0.71", "O#2": "0.50 -0.01 -0.07", "O#3": "-0.08 -0.01 0.50", "Ga#4": "0.05 -0.01 0.05", "O#5": "0.01 0.00 -0.10"}, "changes_of_bonds_with_those_moves": {"B#1–O#2": -0.77, "B#1–O#3": -0.79, "B#1–Ga#4": 1.07}, "direction_of_B#1's_move": "5° from a ⟨110⟩ direction", "isotopes_in_r²SCAN": [{"change": "¹⁰B in place of ¹¹B at B#1", "wavenumber_cm⁻¹": 1107, "shift_cm⁻¹": 29.4}], "by_method_cm⁻¹": {"r²SCAN": 1078, "HSE06": 1103, "PBEsol": 1043, "RPBE": 1045}, "methods'_range_as_%_of_their_mean": 5.5}, {"r²SCAN_wavenumber_cm⁻¹": 717, "degeneracy": 1, "lies": "2% above the host's phonon bands, but so near them that the longest longitudinal optical waves, which the cell lacks, may reach it", "motion": "It mainly stretches Ga#4–B#1.", "shares_of_its_kinetic_energy": {"O#2": 0.22, "O#3": 0.22, "B#1": 0.19, "Ga#4": 0.11, "O#5": 0.06}, "moves_for_a_longest_of_1": {"B#1": "-0.66 0.34 -0.67", "O#2": "-0.75 -0.04 0.48", "O#3": "0.47 -0.06 -0.75", "Ga#4": "0.21 -0.01 0.22", "O#5": "0.00 -0.01 -0.48"}, "changes_of_bonds_with_those_moves": {"B#1–O#2": 0.61, "B#1–O#3": 0.59, "B#1–Ga#4": 1.27}, "isotopes_in_r²SCAN": [{"change": "¹⁰B in place of ¹¹B at B#1", "wavenumber_cm⁻¹": 724, "shift_cm⁻¹": 6.9}], "by_method_cm⁻¹": {"r²SCAN": 717, "HSE06": 722, "PBEsol": 697, "RPBE": 705}, "methods'_range_as_%_of_their_mean": 3.5}], "light_atoms_in_r²SCAN": [{"atom": "B#1", "neighbours_Å": {"O#2": 1.381, "O#3": 1.382, "Ga#4": 1.911}, "principal_axes": [{"axis": "-0.71 0.00 0.70", "force_constant_eV/Å²": 43.9, "own_wavenumber_cm⁻¹": 1041, "quartiles_cm⁻¹": [450, 1250, 1250]}, {"axis": "0.70 -0.11 0.71", "force_constant_eV/Å²": 32.1, "own_wavenumber_cm⁻¹": 891, "quartiles_cm⁻¹": [690, 1080, 1080]}, {"axis": "-0.08 -0.99 -0.07", "force_constant_eV/Å²": 12.2, "own_wavenumber_cm⁻¹": 549, "quartiles_cm⁻¹": [470, 600, 600]}]}], "bonds_by_method_Å": {"mean from B#1 to O#2 and O#3": {"r²SCAN": 1.381, "HSE06": 1.377, "PBEsol": 1.384, "RPBE": 1.389}}, "host_crystal": {"primitive_cell_Å": ["2.1019 -2.1019 0.0000", "-2.1019 0.0000 -2.1019", "2.1019 2.1019 0.0000"], "supercell_matrices": {"78 sites": [[-1, 3, 1], [1, 3, 4], [4, 3, 2]]}}, "run_times": ["r²SCAN relaxation, force constants and local modes, in VASP, in the small cell (78 atoms): 2,283 s on 16 vCPUs (Intel Xeon).", "HSE06 relaxation and displacements, in VASP, in the small cell (78 atoms): 1,440 s on 32 vCPUs (Intel Xeon).", "PBEsol relaxation and displacements, in VASP, in the small cell (78 atoms): 363 s on 16 vCPUs (AMD EPYC).", "RPBE relaxation and displacements, in VASP, in the small cell (78 atoms): 277 s on 16 vCPUs (Intel Xeon).", "r²SCAN single point at another spin, in VASP, in the small cell (78 atoms): 88 s on 16 vCPUs (AMD EPYC)."]}